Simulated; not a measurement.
{"series": "Diffusion of Si along the Σ3 (110) twist boundary of metals", "what_changes": "the host", "about": "These values are gathered from the members' own records, and the series may have further members that aren't given here. A pair of members is compared in the methods that have both. The methods disagree on it if two put it in opposite orders, each by more than any stated margin, and it's otherwise too close to tell if one is within that margin. Signs are counted likewise. A percentage is null where the mean size is within the margin. Agreement between methods doesn't show that they're right.", "quantities": [{"quantity": "activation energy in the easiest direction, in eV", "methods_and_checks": ["r²SCAN forms and saddles in the DFT code, from a learned potential's search, with the other methods as single points on those structures, scaled to their own lattices. They're at 0 K, with one defect in a small periodic cell. Each activation energy counts from the lowest state in its own cell, so a boundary that binds the mover can have a higher one than the crystal and still carry more. H, B, C, N and O were made to travel only as interstitials. This sort missed its lab check, of activation energies in metals. Differences between guests in one metal were off by 0.41 eV, or 148% of their measured size. Differences between metals' self-diffusion were off by 0.50 eV, or 54% of their measured size. Most guests' measurements are of the triple product, which includes segregation, and were compared with the route's top over the guest in the perfect crystal. The median of three of our higher-energy boundaries stood for a polycrystal. Each was taken in its easiest direction, though a real polycrystal needs the harder ones too."], "members": [{"member": "Mo (bcc)", "r²SCAN": 3.76, "PBEsol": 3.7, "RPBE": 3.42}, {"member": "W (bcc)", "r²SCAN": 4.51, "PBEsol": 4.41, "RPBE": 4.13}], "agreement": {"margin": 0.05, "all methods": {"on_each_member's_sign": {"agree": 2, "disagree": 0}, "on_each_pair's_order": {"agree": 1, "disagree": 0}}, "PBEsol against r²SCAN": {"on_each_member's_sign": {"agree": 2, "disagree": 0}, "on_each_pair's_order": {"agree": 1, "disagree": 0}, "mean_difference": -0.08, "mean_absolute_difference_as_percent_of_the_mean_size": 1.9, "mean_absolute_difference_in_changes_between_members_as_percent_of_their_mean_size": 5.3}, "RPBE against r²SCAN": {"on_each_member's_sign": {"agree": 2, "disagree": 0}, "on_each_pair's_order": {"agree": 1, "disagree": 0}, "mean_difference": -0.36, "mean_absolute_difference_as_percent_of_the_mean_size": 8.7, "mean_absolute_difference_in_changes_between_members_as_percent_of_their_mean_size": 5.3}}}, {"quantity": "segregation energy of the lowest state, in eV (negative where it's bound)", "methods_and_checks": ["r²SCAN forms and saddles in the DFT code, from a learned potential's search, with the other methods as single points on those structures, scaled to their own lattices. They're at 0 K, with one defect in a small periodic cell. Each activation energy counts from the lowest state in its own cell, so a boundary that binds the mover can have a higher one than the crystal and still carry more. H, B, C, N and O were made to travel only as interstitials. This sort missed its lab check, of activation energies in metals. Differences between guests in one metal were off by 0.41 eV, or 148% of their measured size. Differences between metals' self-diffusion were off by 0.50 eV, or 54% of their measured size. Most guests' measurements are of the triple product, which includes segregation, and were compared with the route's top over the guest in the perfect crystal. The median of three of our higher-energy boundaries stood for a polycrystal. Each was taken in its easiest direction, though a real polycrystal needs the harder ones too."], "members": [{"member": "Mo (bcc)", "r²SCAN": -0.13, "PBEsol": -0.1, "RPBE": -0.13}, {"member": "W (bcc)", "r²SCAN": -0.34, "PBEsol": -0.27, "RPBE": -0.31}], "agreement": {"margin": 0.05, "all methods": {"on_each_member's_sign": {"agree": 2, "disagree": 0}, "on_each_pair's_order": {"agree": 1, "disagree": 0}}, "PBEsol against r²SCAN": {"on_each_member's_sign": {"agree": 2, "disagree": 0}, "on_each_pair's_order": {"agree": 1, "disagree": 0}, "mean_difference": 0.05, "mean_absolute_difference_as_percent_of_the_mean_size": 21.3, "mean_absolute_difference_in_changes_between_members_as_percent_of_their_mean_size": 19.0}, "RPBE against r²SCAN": {"on_each_member's_sign": {"agree": 2, "disagree": 0}, "on_each_pair's_order": {"agree": 1, "disagree": 0}, "mean_difference": 0.015, "mean_absolute_difference_as_percent_of_the_mean_size": 6.4, "mean_absolute_difference_in_changes_between_members_as_percent_of_their_mean_size": 14.3}}}, {"quantity": "activation energy in the easiest direction less the perfect crystal's, in eV", "methods_and_checks": ["r²SCAN forms and saddles in the DFT code, from a learned potential's search, with the other methods as single points on those structures, scaled to their own lattices. They're at 0 K, with one defect in a small periodic cell. Each activation energy counts from the lowest state in its own cell, so a boundary that binds the mover can have a higher one than the crystal and still carry more. H, B, C, N and O were made to travel only as interstitials. This sort missed its lab check, of activation energies in metals. Differences between guests in one metal were off by 0.41 eV, or 148% of their measured size. Differences between metals' self-diffusion were off by 0.50 eV, or 54% of their measured size. Most guests' measurements are of the triple product, which includes segregation, and were compared with the route's top over the guest in the perfect crystal. The median of three of our higher-energy boundaries stood for a polycrystal. Each was taken in its easiest direction, though a real polycrystal needs the harder ones too."], "members": [{"member": "Mo (bcc)", "r²SCAN": -0.48, "PBEsol": -0.38, "RPBE": -0.36}, {"member": "W (bcc)", "r²SCAN": -0.74, "PBEsol": -0.57, "RPBE": -0.56}], "agreement": {"margin": 0.05, "all methods": {"on_each_member's_sign": {"agree": 2, "disagree": 0}, "on_each_pair's_order": {"agree": 1, "disagree": 0}}, "PBEsol against r²SCAN": {"on_each_member's_sign": {"agree": 2, "disagree": 0}, "on_each_pair's_order": {"agree": 1, "disagree": 0}, "mean_difference": 0.135, "mean_absolute_difference_as_percent_of_the_mean_size": 22.1, "mean_absolute_difference_in_changes_between_members_as_percent_of_their_mean_size": 26.9}, "RPBE against r²SCAN": {"on_each_member's_sign": {"agree": 2, "disagree": 0}, "on_each_pair's_order": {"agree": 1, "disagree": 0}, "mean_difference": 0.15, "mean_absolute_difference_as_percent_of_the_mean_size": 24.6, "mean_absolute_difference_in_changes_between_members_as_percent_of_their_mean_size": 23.1}}}, {"quantity": "activation energy of that mover's dilute flux in the easiest direction less the perfect crystal's, in eV (with the segregation energy counted)", "methods_and_checks": ["r²SCAN forms and saddles in the DFT code, from a learned potential's search, with the other methods as single points on those structures, scaled to their own lattices. They're at 0 K, with one defect in a small periodic cell. Each activation energy counts from the lowest state in its own cell, so a boundary that binds the mover can have a higher one than the crystal and still carry more. H, B, C, N and O were made to travel only as interstitials. This sort missed its lab check, of activation energies in metals. Differences between guests in one metal were off by 0.41 eV, or 148% of their measured size. Differences between metals' self-diffusion were off by 0.50 eV, or 54% of their measured size. Most guests' measurements are of the triple product, which includes segregation, and were compared with the route's top over the guest in the perfect crystal. The median of three of our higher-energy boundaries stood for a polycrystal. Each was taken in its easiest direction, though a real polycrystal needs the harder ones too."], "members": [{"member": "Mo (bcc)", "r²SCAN": -0.61, "PBEsol": -0.48, "RPBE": -0.49}, {"member": "W (bcc)", "r²SCAN": -1.09, "PBEsol": -0.84, "RPBE": -0.87}], "agreement": {"margin": 0.05, "all methods": {"on_each_member's_sign": {"agree": 2, "disagree": 0}, "on_each_pair's_order": {"agree": 1, "disagree": 0}}, "PBEsol against r²SCAN": {"on_each_member's_sign": {"agree": 2, "disagree": 0}, "on_each_pair's_order": {"agree": 1, "disagree": 0}, "mean_difference": 0.19, "mean_absolute_difference_as_percent_of_the_mean_size": 22.4, "mean_absolute_difference_in_changes_between_members_as_percent_of_their_mean_size": 25.0}, "RPBE against r²SCAN": {"on_each_member's_sign": {"agree": 2, "disagree": 0}, "on_each_pair's_order": {"agree": 1, "disagree": 0}, "mean_difference": 0.17, "mean_absolute_difference_as_percent_of_the_mean_size": 20.0, "mean_absolute_difference_in_changes_between_members_as_percent_of_their_mean_size": 20.8}}}]}